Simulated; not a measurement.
{"series": "added HX (5.4 per nm²), on a rearranged form of amorphous Al₂O₃ with OH", "what_changes": "the halogen X", "about": "These values are gathered from the members' own records, and the series may have further members that aren't given here. A pair of members is compared in the methods that have both. The methods disagree on it if two put it in opposite orders, each by more than any stated margin, and it's otherwise too close to tell if one is within that margin. Signs are counted likewise. A percentage is null where the mean size is within the margin. Agreement between methods doesn't show that they're right.", "quantities": [{"quantity": "the mean energy of HX(g) → HX(surface, split or whole), in eV", "methods_and_checks": ["r²SCAN+rVV10, on the lowest structures that a search on learned potentials and DFT's relaxations found. A mean or a change counts from the starting surface. RPBE, rev-vdW-DF2 and HSE06 are single points on the r²SCAN+rVV10 structures and lattice, and of those only rev-vdW-DF2 has dispersion. The cell keeps the untreated lattice, so a modified layer can be strained. Energies have no zero-point, thermal or spin–orbit terms, and none is a barrier. These values haven't been checked against measurements. The starting surface is a rearranged form, which a search with nothing added found below the surface as it was first made."], "members": [{"member": "F", "note": "Back bonds broken in the cell: 8 (1 of them to the starting surface's bridging OH, NHₓ or F). Added atoms that lie beneath a neighbour, other than H on N, O or a halogen: 0. Atoms other than H, N, O, S and halogens that lie over 1.2 Å from the starting places that they best match: 2 Al (up to 2.7 Å). Still whole: 0 of the 6 HF. New bonds among the surface's own atoms: 8 Al–O. These changes count from the rearranged start. Of the back bonds of the surface as it was first made it breaks fewer (5), so some may only undo that rearrangement. New bonds to the starting surface's terminal groups aren't counted, though those can take part. Formed, and still on the surface: 2 H₂O (1 bonded to an atom of the surface).", "r²SCAN+rVV10": -1.46, "RPBE": -0.74, "rev-vdW-DF2": -1.22, "HSE06": -1.2}, {"member": "Cl", "note": "Back bonds broken in the cell: 4. Added atoms that lie beneath a neighbour, other than H on N, O or a halogen: 0. Atoms other than H, N, O, S and halogens that lie over 1.2 Å from the starting places that they best match: 2 Al (up to 3.5 Å; 1 lifted by over 1.5 Å, and at most 2.3). Still whole: 0 of the 6 HCl. New bonds to the starting surface's terminal groups aren't counted, though those can take part. Formed, and still on the surface: 2 H₂O (2 bonded to an atom of the surface).", "r²SCAN+rVV10": -1.07, "RPBE": -0.49, "rev-vdW-DF2": -0.92, "HSE06": -0.82}], "agreement": {"margin": 0.03, "all methods": {"on_each_member's_sign": {"agree": 2, "disagree": 0}, "on_each_pair's_order": {"agree": 1, "disagree": 0}}, "RPBE against r²SCAN+rVV10": {"on_each_member's_sign": {"agree": 2, "disagree": 0}, "on_each_pair's_order": {"agree": 1, "disagree": 0}, "mean_difference": 0.65, "mean_absolute_difference_as_percent_of_the_mean_size": 51.4, "mean_absolute_difference_in_changes_between_members_as_percent_of_their_mean_size": 35.9}, "rev-vdW-DF2 against r²SCAN+rVV10": {"on_each_member's_sign": {"agree": 2, "disagree": 0}, "on_each_pair's_order": {"agree": 1, "disagree": 0}, "mean_difference": 0.195, "mean_absolute_difference_as_percent_of_the_mean_size": 15.4, "mean_absolute_difference_in_changes_between_members_as_percent_of_their_mean_size": 23.1}, "HSE06 against r²SCAN+rVV10": {"on_each_member's_sign": {"agree": 2, "disagree": 0}, "on_each_pair's_order": {"agree": 1, "disagree": 0}, "mean_difference": 0.255, "mean_absolute_difference_as_percent_of_the_mean_size": 20.2, "mean_absolute_difference_in_changes_between_members_as_percent_of_their_mean_size": 2.6}}}, {"quantity": "the rise of the vacuum level over the slab's inside, in eV", "methods_and_checks": ["r²SCAN+rVV10, on the lowest structures that a search on learned potentials and DFT's relaxations found. A mean or a change counts from the starting surface. RPBE, rev-vdW-DF2 and HSE06 are single points on the r²SCAN+rVV10 structures and lattice, and of those only rev-vdW-DF2 has dispersion. The cell keeps the untreated lattice, so a modified layer can be strained. Energies have no zero-point, thermal or spin–orbit terms, and none is a barrier. These values haven't been checked against measurements. The starting surface is a rearranged form, which a search with nothing added found below the surface as it was first made. A rebuilt layer's shift of levels depends on the structure that its search ended in, which all the methods share. In 76 such layers a second search moved it by a mean 22% (0.24 eV) in r²SCAN+rVV10, and by up to 2 eV, with a change of sign. It moved 78 plain overlayers' shifts by a mean 4%, and seven of those by 0.05 to 0.5 eV."], "members": [{"member": "F", "r²SCAN+rVV10": 0.48, "RPBE": 0.49, "rev-vdW-DF2": 0.46, "HSE06": 0.52}, {"member": "Cl", "r²SCAN+rVV10": 1.72, "RPBE": 1.71, "rev-vdW-DF2": 1.63, "HSE06": 1.76}], "agreement": {"margin": 0.03, "all methods": {"on_each_member's_sign": {"agree": 2, "disagree": 0}, "on_each_pair's_order": {"agree": 1, "disagree": 0}}, "RPBE against r²SCAN+rVV10": {"on_each_member's_sign": {"agree": 2, "disagree": 0}, "on_each_pair's_order": {"agree": 1, "disagree": 0}, "mean_difference": 0.0, "mean_absolute_difference_as_percent_of_the_mean_size": 0.9, "mean_absolute_difference_in_changes_between_members_as_percent_of_their_mean_size": 1.6}, "rev-vdW-DF2 against r²SCAN+rVV10": {"on_each_member's_sign": {"agree": 2, "disagree": 0}, "on_each_pair's_order": {"agree": 1, "disagree": 0}, "mean_difference": -0.055, "mean_absolute_difference_as_percent_of_the_mean_size": 5.0, "mean_absolute_difference_in_changes_between_members_as_percent_of_their_mean_size": 5.6}, "HSE06 against r²SCAN+rVV10": {"on_each_member's_sign": {"agree": 2, "disagree": 0}, "on_each_pair's_order": {"agree": 1, "disagree": 0}, "mean_difference": 0.04, "mean_absolute_difference_as_percent_of_the_mean_size": 3.6, "mean_absolute_difference_in_changes_between_members_as_percent_of_their_mean_size": 0.0}}}, {"quantity": "the energy to take off AlX₃(g), in eV", "methods_and_checks": ["r²SCAN+rVV10. Each value is one local removal from the lowest structure that a search found, with ligands from within 5 Å. What stays behind was only relaxed, so a value is an upper bound, and can jump by several eV between members with the atom that was within reach and how well its hole heals. All the methods share those structures, so their agreement doesn't make such a jump a trend in etching. None has been checked against a measurement. RPBE, rev-vdW-DF2 and HSE06 are single points on the r²SCAN+rVV10 structures and lattice, and of those only rev-vdW-DF2 has dispersion. The cell keeps the untreated lattice, so a modified layer can be strained. Energies have no zero-point, thermal or spin–orbit terms, and none is a barrier."], "members": [{"member": "F", "note": "Bonds cut: 2 Al–O and 1 Al–F. It had 3 of its 3 ligands already.", "r²SCAN+rVV10": 3.75, "RPBE": 2.4, "rev-vdW-DF2": 3.28, "HSE06": 3.18}, {"member": "Cl", "note": "Bonds cut: 1 Al–O. It had 3 of its 3 ligands already.", "r²SCAN+rVV10": 3.09, "RPBE": 1.36, "rev-vdW-DF2": 2.74, "HSE06": 2.26}], "agreement": {"margin": 0.03, "all methods": {"on_each_member's_sign": {"agree": 2, "disagree": 0}, "on_each_pair's_order": {"agree": 1, "disagree": 0}}, "RPBE against r²SCAN+rVV10": {"on_each_member's_sign": {"agree": 2, "disagree": 0}, "on_each_pair's_order": {"agree": 1, "disagree": 0}, "mean_difference": -1.54, "mean_absolute_difference_as_percent_of_the_mean_size": 45.0, "mean_absolute_difference_in_changes_between_members_as_percent_of_their_mean_size": 57.6}, "rev-vdW-DF2 against r²SCAN+rVV10": {"on_each_member's_sign": {"agree": 2, "disagree": 0}, "on_each_pair's_order": {"agree": 1, "disagree": 0}, "mean_difference": -0.41, "mean_absolute_difference_as_percent_of_the_mean_size": 12.0, "mean_absolute_difference_in_changes_between_members_as_percent_of_their_mean_size": 18.2}, "HSE06 against r²SCAN+rVV10": {"on_each_member's_sign": {"agree": 2, "disagree": 0}, "on_each_pair's_order": {"agree": 1, "disagree": 0}, "mean_difference": -0.7, "mean_absolute_difference_as_percent_of_the_mean_size": 20.5, "mean_absolute_difference_in_changes_between_members_as_percent_of_their_mean_size": 39.4}}}, {"quantity": "the energy to take off H₂O(g), in eV", "methods_and_checks": ["r²SCAN+rVV10. Each value is one local removal from the lowest structure that a search found, with ligands from within 5 Å. What stays behind was only relaxed, so a value is an upper bound, and can jump by several eV between members with the atom that was within reach and how well its hole heals. All the methods share those structures, so their agreement doesn't make such a jump a trend in etching. None has been checked against a measurement. RPBE, rev-vdW-DF2 and HSE06 are single points on the r²SCAN+rVV10 structures and lattice, and of those only rev-vdW-DF2 has dispersion. The cell keeps the untreated lattice, so a modified layer can be strained. Energies have no zero-point, thermal or spin–orbit terms, and none is a barrier."], "members": [{"member": "F", "note": "Bonds cut: none. It had 2 of its 2 ligands already.", "r²SCAN+rVV10": 1.02, "RPBE": 0.58, "rev-vdW-DF2": 0.96, "HSE06": 0.79}, {"member": "Cl", "note": "Bonds cut: 1 Al–O. It had 2 of its 2 ligands already.", "r²SCAN+rVV10": 1.05, "RPBE": 0.5, "rev-vdW-DF2": 0.94, "HSE06": 0.78}], "agreement": {"margin": 0.03, "all methods": {"on_each_member's_sign": {"agree": 2, "disagree": 0}, "on_each_pair's_order": {"agree": 0, "disagree": 0, "too_close_to_tell": 1}}, "RPBE against r²SCAN+rVV10": {"on_each_member's_sign": {"agree": 2, "disagree": 0}, "on_each_pair's_order": {"agree": 0, "disagree": 0, "too_close_to_tell": 1}, "mean_difference": -0.495, "mean_absolute_difference_as_percent_of_the_mean_size": 47.8, "mean_absolute_difference_in_changes_between_members_as_percent_of_their_mean_size": 366.7}, "rev-vdW-DF2 against r²SCAN+rVV10": {"on_each_member's_sign": {"agree": 2, "disagree": 0}, "on_each_pair's_order": {"agree": 0, "disagree": 0, "too_close_to_tell": 1}, "mean_difference": -0.085, "mean_absolute_difference_as_percent_of_the_mean_size": 8.2, "mean_absolute_difference_in_changes_between_members_as_percent_of_their_mean_size": 166.7}, "HSE06 against r²SCAN+rVV10": {"on_each_member's_sign": {"agree": 2, "disagree": 0}, "on_each_pair's_order": {"agree": 0, "disagree": 0, "too_close_to_tell": 1}, "mean_difference": -0.25, "mean_absolute_difference_as_percent_of_the_mean_size": 24.2, "mean_absolute_difference_in_changes_between_members_as_percent_of_their_mean_size": 133.3}}}]}